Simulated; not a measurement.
{"series": "Ordered monolayers: R = undecyl; bare Al(111); 3.63 molecules per nm²", "what_changes": "the head", "about": "These values are gathered from the members' own records, and the series may have further members that aren't given here. A pair of members is compared in the methods that have both. The methods disagree on it if two put it in opposite orders, each by more than any stated margin, and it's otherwise too close to tell if one is within that margin. Signs are counted likewise. A percentage is null where the mean size is within the margin. Agreement between methods doesn't show that they're right.", "quantities": [{"quantity": "the energy of the equation, per molecule, in eV", "methods_and_checks": ["Plane-wave PAW DFT in VASP 6.6.1, at 0 K with no vibrations. rev-vdW-DF2 relaxed the structures, and r²SCAN+rVV10, optB88-vdW and BEEF-vdW are single points on those. This slab is thin: in single points with six more planes, three layers bound 0.05 to 0.14 eV (3 to 4%) more weakly, and their changes of work function were up to 0.1 eV (8%) more negative. These calculations missed our marks against measured monolayers, as their changes of work function are off by 69 to 87%, mostly too negative, and their energies are unchecked. A second, harder search of 55 random layers found a packing over 0.1 eV lower for 3 of them, by up to 0.3 eV (16%). It moved their changes of work function, which depend strongly on the packing, by about 0.14 eV (12%) on average, and by up to 1.6 eV."], "members": [{"member": "R–COOH → RCOO* + ½ H₂", "rev-vdW-DF2": -2.6, "r²SCAN+rVV10": -2.59, "optB88-vdW": -3.09, "BEEF-vdW": -2.4}, {"member": "R–PO(OH)₂ → RPO₃H* + ½ H₂", "rev-vdW-DF2": -3.34, "r²SCAN+rVV10": -3.32, "optB88-vdW": -3.87, "BEEF-vdW": -2.99}, {"member": "R–SH → RS* + ½ H₂", "rev-vdW-DF2": -2.12, "r²SCAN+rVV10": -2.07, "optB88-vdW": -2.49, "BEEF-vdW": -1.82}], "agreement": {"margin": 0.1, "all methods": {"on_each_member's_sign": {"agree": 3, "disagree": 0}, "on_each_pair's_order": {"agree": 3, "disagree": 0}}, "r²SCAN+rVV10 against rev-vdW-DF2": {"on_each_member's_sign": {"agree": 3, "disagree": 0}, "on_each_pair's_order": {"agree": 3, "disagree": 0}, "mean_difference": 0.0267, "mean_absolute_difference_as_percent_of_the_mean_size": 1.0, "mean_absolute_difference_in_changes_between_members_as_percent_of_their_mean_size": 3.3}, "optB88-vdW against rev-vdW-DF2": {"on_each_member's_sign": {"agree": 3, "disagree": 0}, "on_each_pair's_order": {"agree": 3, "disagree": 0}, "mean_difference": -0.463, "mean_absolute_difference_as_percent_of_the_mean_size": 17.2, "mean_absolute_difference_in_changes_between_members_as_percent_of_their_mean_size": 13.1}, "BEEF-vdW against rev-vdW-DF2": {"on_each_member's_sign": {"agree": 3, "disagree": 0}, "on_each_pair's_order": {"agree": 3, "disagree": 0}, "mean_difference": 0.283, "mean_absolute_difference_as_percent_of_the_mean_size": 10.5, "mean_absolute_difference_in_changes_between_members_as_percent_of_their_mean_size": 12.3}}}, {"quantity": "the change of work function, in eV", "methods_and_checks": ["Plane-wave PAW DFT in VASP 6.6.1, at 0 K with no vibrations. rev-vdW-DF2 relaxed the structures, and r²SCAN+rVV10, optB88-vdW and BEEF-vdW are single points on those. This slab is thin: in single points with six more planes, three layers bound 0.05 to 0.14 eV (3 to 4%) more weakly, and their changes of work function were up to 0.1 eV (8%) more negative. These calculations missed our marks against measured monolayers, as their changes of work function are off by 69 to 87%, mostly too negative, and their energies are unchecked. A second, harder search of 55 random layers found a packing over 0.1 eV lower for 3 of them, by up to 0.3 eV (16%). It moved their changes of work function, which depend strongly on the packing, by about 0.14 eV (12%) on average, and by up to 1.6 eV."], "members": [{"member": "R–COOH → RCOO* + ½ H₂", "rev-vdW-DF2": -1.37, "r²SCAN+rVV10": -1.5, "optB88-vdW": -1.34, "BEEF-vdW": -1.29}, {"member": "R–PO(OH)₂ → RPO₃H* + ½ H₂", "rev-vdW-DF2": -1.55, "r²SCAN+rVV10": -1.66, "optB88-vdW": -1.52, "BEEF-vdW": -1.48}, {"member": "R–SH → RS* + ½ H₂", "rev-vdW-DF2": -0.82, "r²SCAN+rVV10": -0.9, "optB88-vdW": -0.78, "BEEF-vdW": -0.75}], "agreement": {"margin": 0.3, "all methods": {"on_each_member's_sign": {"agree": 3, "disagree": 0}, "on_each_pair's_order": {"agree": 2, "disagree": 0, "too_close_to_tell": 1}}, "r²SCAN+rVV10 against rev-vdW-DF2": {"on_each_member's_sign": {"agree": 3, "disagree": 0}, "on_each_pair's_order": {"agree": 2, "disagree": 0, "too_close_to_tell": 1}, "mean_difference": -0.107, "mean_absolute_difference_as_percent_of_the_mean_size": 8.6, "mean_absolute_difference_in_changes_between_members_as_percent_of_their_mean_size": 6.8}, "optB88-vdW against rev-vdW-DF2": {"on_each_member's_sign": {"agree": 3, "disagree": 0}, "on_each_pair's_order": {"agree": 2, "disagree": 0, "too_close_to_tell": 1}, "mean_difference": 0.0333, "mean_absolute_difference_as_percent_of_the_mean_size": 2.7, "mean_absolute_difference_in_changes_between_members_as_percent_of_their_mean_size": 1.4}, "BEEF-vdW against rev-vdW-DF2": {"on_each_member's_sign": {"agree": 3, "disagree": 0}, "on_each_pair's_order": {"agree": 2, "disagree": 0, "too_close_to_tell": 1}, "mean_difference": 0.0733, "mean_absolute_difference_as_percent_of_the_mean_size": 5.9, "mean_absolute_difference_in_changes_between_members_as_percent_of_their_mean_size": 1.4}}}]}